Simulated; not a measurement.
{"series": "Wet etching by F⁻, with 4 further water molecules: MH₂ with two M′H₃ groups, one of which leaves", "what_changes": "the elements M and M′", "about": "These values are gathered from the members' own records, and the series may have further members that aren't given here. A pair of members is compared in the methods that have both. The methods disagree on it if two put it in opposite orders, each by more than any stated margin, and it's otherwise too close to tell if one is within that margin. Signs are counted likewise. A percentage is null where the mean size is within the margin. Agreement between methods doesn't show that they're right.", "quantities": [{"quantity": "the free-energy barrier at 25 °C, in kJ/mol, as the largest rise from the separate reactants, their complex or an intermediate", "methods_and_checks": ["Each cluster is a free molecule, whose name gives the bond that breaks after a dash, or as atoms 1 and 2 of its SMILES, and one step's rate isn't a film's etch rate. The functionals' values are def2-TZVPD single points by PySCF 2.15.1, in SMD water unless another continuum is named, on B3LYP-D4's structures, which a learned potential proposed, and with B3LYP-D4's vibrations. Any CCSD(T) is Psi4 1.11's DLPNO, with MP2's correction to the basis limit and ωB97M-V's solvation. The separate reactants are the cluster alone, and the etchant with its waters, each at 1 mol/L but for water, which is pure. Every method's barrier is along the path whose top is the lowest found by ωB97M-V, though it may start from a minimum beside that path, and every method's highest free energy is on that same path, which needn't be the lowest by the other methods. These calculations missed their check against measurements. ωB97M-V's barriers are 13 kJ/mol (17%) off on average for molecules in water, and order 49 of 53 clearly different pairs rightly, but its differences are about as far off as the measured ones are large. Against films' etch rates it's 27 kJ/mol (30%) off for Si, Ge and their compounds, and 44 (54%) too low for metals' oxides. It orders only 24 of 35 clear pairs of films rightly, and wrongly makes nitride faster than silica in dilute HF, and Ge slower than Si in H₂O₂."], "members": [{"member": "SiH₂(SiH₃)–SiH₃", "note": "Associative.", "ωB97M-V": 120.2, "PBE0-D3(BJ)": 127.4, "r²SCAN-D4": 127.7, "LC-ωPBE-D3(BJ)": 140.9, "CCSD(T)": 139.0, "ωB97M-V in C-PCM": 116.5}, {"member": "SiH₂(GeH₃)–GeH₃", "note": "Associative.", "ωB97M-V": 95.6, "PBE0-D3(BJ)": 100.7, "r²SCAN-D4": 89.4, "LC-ωPBE-D3(BJ)": 114.0, "ωB97M-V in C-PCM": 79.1}, {"member": "GeH₂(SiH₃)–SiH₃", "note": "Direct.", "ωB97M-V": 184.2, "PBE0-D3(BJ)": 189.8, "r²SCAN-D4": 188.4, "LC-ωPBE-D3(BJ)": 202.4, "ωB97M-V in C-PCM": 176.3}, {"member": "GeH₂(GeH₃)–GeH₃", "note": "Direct.", "ωB97M-V": 171.4, "PBE0-D3(BJ)": 175.4, "r²SCAN-D4": 160.0, "LC-ωPBE-D3(BJ)": 185.5, "ωB97M-V in C-PCM": 157.1}], "agreement": {"margin": 4.0, "all methods": {"on_each_member's_sign": {"agree": 4, "disagree": 0}, "on_each_pair's_order": {"agree": 6, "disagree": 0}}, "PBE0-D3(BJ) against ωB97M-V": {"on_each_member's_sign": {"agree": 4, "disagree": 0}, "on_each_pair's_order": {"agree": 6, "disagree": 0}, "mean_difference": 5.48, "mean_absolute_difference_as_percent_of_the_mean_size": 3.8, "mean_absolute_difference_in_changes_between_members_as_percent_of_their_mean_size": 3.2}, "r²SCAN-D4 against ωB97M-V": {"on_each_member's_sign": {"agree": 4, "disagree": 0}, "on_each_pair's_order": {"agree": 6, "disagree": 0}, "mean_difference": -1.47, "mean_absolute_difference_as_percent_of_the_mean_size": 5.1, "mean_absolute_difference_in_changes_between_members_as_percent_of_their_mean_size": 21.2}, "LC-ωPBE-D3(BJ) against ωB97M-V": {"on_each_member's_sign": {"agree": 4, "disagree": 0}, "on_each_pair's_order": {"agree": 6, "disagree": 0}, "mean_difference": 17.9, "mean_absolute_difference_as_percent_of_the_mean_size": 12.5, "mean_absolute_difference_in_changes_between_members_as_percent_of_their_mean_size": 6.3}, "ωB97M-V in C-PCM against ωB97M-V": {"on_each_member's_sign": {"agree": 4, "disagree": 0}, "on_each_pair's_order": {"agree": 6, "disagree": 0}, "mean_difference": -10.6, "mean_absolute_difference_as_percent_of_the_mean_size": 7.4, "mean_absolute_difference_in_changes_between_members_as_percent_of_their_mean_size": 14.1}}}, {"quantity": "the path's highest free energy above the separate reactants at 25 °C, in kJ/mol", "methods_and_checks": ["Each cluster is a free molecule, whose name gives the bond that breaks after a dash, or as atoms 1 and 2 of its SMILES, and one step's rate isn't a film's etch rate. The functionals' values are def2-TZVPD single points by PySCF 2.15.1, in SMD water unless another continuum is named, on B3LYP-D4's structures, which a learned potential proposed, and with B3LYP-D4's vibrations. Any CCSD(T) is Psi4 1.11's DLPNO, with MP2's correction to the basis limit and ωB97M-V's solvation. The separate reactants are the cluster alone, and the etchant with its waters, each at 1 mol/L but for water, which is pure. Every method's barrier is along the path whose top is the lowest found by ωB97M-V, though it may start from a minimum beside that path, and every method's highest free energy is on that same path, which needn't be the lowest by the other methods. These calculations missed their check against measurements. ωB97M-V's barriers are 13 kJ/mol (17%) off on average for molecules in water, and order 49 of 53 clearly different pairs rightly, but its differences are about as far off as the measured ones are large. Against films' etch rates it's 27 kJ/mol (30%) off for Si, Ge and their compounds, and 44 (54%) too low for metals' oxides. It orders only 24 of 35 clear pairs of films rightly, and wrongly makes nitride faster than silica in dilute HF, and Ge slower than Si in H₂O₂."], "members": [{"member": "SiH₂(SiH₃)–SiH₃", "ωB97M-V": 120.2, "PBE0-D3(BJ)": 127.4, "r²SCAN-D4": 127.7, "LC-ωPBE-D3(BJ)": 140.9, "CCSD(T)": 139.0, "ωB97M-V in C-PCM": 116.5}, {"member": "SiH₂(GeH₃)–GeH₃", "ωB97M-V": 95.6, "PBE0-D3(BJ)": 100.7, "r²SCAN-D4": 89.4, "LC-ωPBE-D3(BJ)": 114.0, "ωB97M-V in C-PCM": 79.1}, {"member": "GeH₂(SiH₃)–SiH₃", "ωB97M-V": 184.2, "PBE0-D3(BJ)": 189.8, "r²SCAN-D4": 188.4, "LC-ωPBE-D3(BJ)": 202.4, "ωB97M-V in C-PCM": 176.3}, {"member": "GeH₂(GeH₃)–GeH₃", "ωB97M-V": 171.4, "PBE0-D3(BJ)": 175.4, "r²SCAN-D4": 160.0, "LC-ωPBE-D3(BJ)": 185.5, "ωB97M-V in C-PCM": 157.1}], "agreement": {"margin": 4.0, "all methods": {"on_each_member's_sign": {"agree": 4, "disagree": 0}, "on_each_pair's_order": {"agree": 6, "disagree": 0}}, "PBE0-D3(BJ) against ωB97M-V": {"on_each_member's_sign": {"agree": 4, "disagree": 0}, "on_each_pair's_order": {"agree": 6, "disagree": 0}, "mean_difference": 5.48, "mean_absolute_difference_as_percent_of_the_mean_size": 3.8, "mean_absolute_difference_in_changes_between_members_as_percent_of_their_mean_size": 3.2}, "r²SCAN-D4 against ωB97M-V": {"on_each_member's_sign": {"agree": 4, "disagree": 0}, "on_each_pair's_order": {"agree": 6, "disagree": 0}, "mean_difference": -1.47, "mean_absolute_difference_as_percent_of_the_mean_size": 5.1, "mean_absolute_difference_in_changes_between_members_as_percent_of_their_mean_size": 21.2}, "LC-ωPBE-D3(BJ) against ωB97M-V": {"on_each_member's_sign": {"agree": 4, "disagree": 0}, "on_each_pair's_order": {"agree": 6, "disagree": 0}, "mean_difference": 17.9, "mean_absolute_difference_as_percent_of_the_mean_size": 12.5, "mean_absolute_difference_in_changes_between_members_as_percent_of_their_mean_size": 6.3}, "ωB97M-V in C-PCM against ωB97M-V": {"on_each_member's_sign": {"agree": 4, "disagree": 0}, "on_each_pair's_order": {"agree": 6, "disagree": 0}, "mean_difference": -10.6, "mean_absolute_difference_as_percent_of_the_mean_size": 7.4, "mean_absolute_difference_in_changes_between_members_as_percent_of_their_mean_size": 14.1}}}]}